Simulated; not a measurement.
{"film": "amorphous In–Ga oxide (In:Ga = 2:1)", "defect": "an oxygen vacancy", "series": "Oxygen vacancies in amorphous In–Ga oxide (In:Ga = 2:1), from site to site", "method": "Plane-wave PAW DFT in our DFT code, at the one k-point (¼, ¼, ¼) and at the film's own fixed lattice. r²SCAN found the structures, with the middle of a smooth cutoff at 330 eV in the searches and then at 540 eV. HSE06, DD-PBE0 and HISS are single points at those structures, at 510 eV. DD-PBE0 has 1/ε∞ = 0.259 of exact exchange, by the film's calculated ε∞, and HISS is a double range-separated hybrid. An even number of electrons was relaxed without spin, and then tested for a lower magnetic state in r²SCAN, but in the hybrids only at saddles with a narrow gap. \"HSE06, relaxed\" is no single point, but has each structure converged again in HSE06. At each charge DFT relaxed starting structures about the site, and for a full shell that stayed there a learned potential proposed more. The lowest form at the site was taken, which needn't be the lowest in the cell. Where hops were searched, it then settled, step by step, into any lower minimum that it reaches with its electrons kept, either over less than 0.2 eV or, if that minimum is no hop away, by a way no higher than its lowest hop. Values are for the settled form unless they say otherwise. A vacancy lies at that O site of the perfect film which is left over when all O are matched to those by the least movement, so it can move while trapped electrons stay on some of the same metals. An ionised one often settles at another site, and its main level then includes that move. Annealing, which wasn't done, would let an ionised one find lower sites and the glass close up further about it, and so raise its levels. A hop moves an O or H by over 1.5 Å to another site, or changes what an H is bonded to. It keeps any trapped electrons at every minimum and saddle on its way, and in r²SCAN has a barrier back of at least 0.15 eV. Its barrier is r²SCAN's highest saddle over the start, with no zero-point energy or correction for images. Where it has several, those within 0.1 eV of that one were tested too, and some lower ones, as where its prefactor is large. Its rate adds the waiting time over any of them that lengthens the wait by a quarter or more in some method. An untested one may still be the slowest. A rate is along that one way, and counts no time in any minimum but the start. A hop's end may fall further. A single hop may be undone, so these aren't the activation energies of diffusion. Climbing-image nudged elastic bands (NEBs) ran towards the likeliest neighbouring minima. A saddle was sought at each hump, and any that converged was relaxed down both sides, until saddles, or NEBs with no hump, joined the two ends, or a few rounds had run. The lowest hops found are given, with each sort of end in turn. Rates are from harmonic transition-state theory with quantum modes and no thermal expansion, times Skodje and Truhlar's tunnelling factor for a parabolic barrier. A prefactor is one saddle's rate divided by exp(−barrier/kT), so it includes the zero-point energy, which the barrier leaves out. Every method's rate has r²SCAN's prefactor, in which any other mode within 15 cm⁻¹ of zero counts as 15. The modes are the whole cell's, at the lower cutoff. Structures and charges are r²SCAN's. In, Ga and Zn count as bonded to O within 2.65, 2.35 and 2.5 Å, and to H within 2.45, 2.2 and 2.25. A bond to O is broken or made if it passes that by 0.15 Å on both sides. Coordinates are in Å from the O, the vacant site, the H or the middle of two H.", "film's_making": "The film is modelled by 8 cubic, periodic and stoichiometric cells of 180 atoms, with no surface and no hydrogen of their own. A learned potential cooled each from a melt, at 10 K/ps from 1,900 to 700 K, at no pressure. r²SCAN relaxed the cells to zero pressure, though a cube keeps a shear stress of about 1 GPa, and aged them: it put a vacancy (neutral, and +2) or a proton at each O, or a hydride beside each metal atom, relaxed, undid that and relaxed again, and kept any form that was over 0.04 eV lower with no O–O or metal–metal bond. A wider search can still find lower ones. A sputtered or ALD film isn't made so, and its structure may differ.", "known_errors": "At 34 sites r²SCAN's search was repeated with twice the effort and another seed. Of their 50 lowest barriers, 37 stayed within 0.05 eV. The rest moved by a median of 24%, and three several-fold, mostly as the defect began in another form. At the full cutoff and with opposite finite differences, 12 hops' r²SCAN prefactors moved by 0.08 of a decade (root mean square; 20%), but the harmonic approximation itself wasn't tested. Converged again in cells eight times as large, in r²SCAN at the lower cutoff, 61 barriers moved by 0.10 eV (root mean square; 12% of their mean), and most where the defect rearranges the film widely. Nine more had saddles whose filled level lay over r²SCAN's conduction edge or within 0.3 eV of it, and at least four of those ionised. Even with their electrons kept at the defect, the nine fell by 25% on average (17% in HSE06 at those structures), and two by over 75%. At the same structures, 31 r²SCAN barriers differed in VASP by 0.05 eV (root mean square; 6%). Against the RPA at the same structures, 36 barriers of defects with H were on average 12% lower in r²SCAN, and 7 to 8% in HSE06 and DD-PBE0, while HISS's scattered by 12%. For 24 of bare vacancies, the root mean square difference was 5% in HSE06 and DD-PBE0, 10% in r²SCAN and 14% in HISS. ", "lab_check": "We found no measured barrier or rate that is known to be this defect's, so these values are unchecked. Models of films' anneals and transistors' drift that were built on like calculations have missed their tests against measurements.", "cell": {"atoms": "In48 Ga24 O108", "side_Å": 13.15, "film's_density_g/cm³": 6.44}, "site": "cell 2, site 104 (InGa2), an O that was chosen at random, apart from its cell's others", "charges": [{"charge": "+2", "start": {"vacant_O_site_in_the_perfect_film": {"its_metals_(and_how_many_O_each_has)": "Ga at 1.89 Å (5 O), Ga at 1.96 Å (6 O), In at 2.15 Å (6 O)", "Bader_charge_e": -1.32, "electron's_potential_energy_over_the_mean_at_O_eV": 0.19}}, "search": "13 relaxations at neighbouring places, 17 NEBs and 16 saddles, after pooling with another search in this cell", "hops": [{"hop": "the vacancy moves", "saddles_on_the_way": 2, "film's_change": {"furthest_move": "O by 1.61 Å", "move_over_0.5_Å": "2 O, 1 In and 1 Ga", "bonds_broken": "3 In–O and 1 Ga–O", "bonds_made": "5 In–O"}, "saddle": {"its_unstable_mode_moves_most": "O", "moving_O's_metals": "Ga at 1.85 Å (5 O), Ga at 1.89 Å (4 O), In at 2.54 Å (6 O)", "atoms_within_3.5_Å_of_the_moving_O_xyz": "O 0.00 0.00 0.00; Ga -0.93 0.23 1.58; Ga 1.53 0.63 -0.91; In -1.30 1.79 -1.26; O 0.38 0.93 -2.39; O -2.40 1.10 0.45; In -0.67 -2.53 -0.88; O 0.76 -0.14 2.73; O 2.45 1.70 0.22; O 2.60 -0.68 -1.66; O -2.52 -2.06 -0.22; O -1.79 -1.11 2.56; In 2.50 1.02 2.12; O -2.50 0.29 -2.34; O -0.47 -1.82 -2.92", "imaginary_wavenumber_cm⁻¹": 104}, "end": {"metals_about_the_emptied_site": "InGa3"}, "end_over_the_start_eV": {"r²SCAN": 0.14, "HSE06": 0.21, "DD-PBE0": 0.21, "HISS": 0.3, "HSE06, relaxed": 0.18}, "barrier_eV": {"r²SCAN": 0.37, "HSE06": 0.41, "DD-PBE0": 0.41, "HISS": 0.42, "HSE06, relaxed": 0.4}, "barrier's_range_across_methods": {"eV": 0.05, "percent_of_their_mean": 12}, "zero-point_change_eV": -0.02, "other_saddles_that_slow_it": [{"over_r²SCAN's_highest_eV": {"r²SCAN": -0.07, "HSE06": -0.03, "DD-PBE0": -0.03, "HISS": 0.02}, "imaginary_wavenumber_cm⁻¹": 72, "zero-point_change_eV": -0.04, "prefactor_THz": {"100 °C": 49.0, "250 °C": 45.0, "400 °C": 43.0}}], "rates": {"100 °C": {"prefactor_THz": 34.0, "log10_of_the_rate_per_second": {"r²SCAN": 8.5, "HSE06": 7.9, "DD-PBE0": 7.9, "HISS": 7.5, "HSE06, relaxed": 8.0}, "range_in_decades": 1.0}, "250 °C": {"prefactor_THz": 34.0, "log10_of_the_rate_per_second": {"r²SCAN": 9.9, "HSE06": 9.4, "DD-PBE0": 9.4, "HISS": 9.1, "HSE06, relaxed": 9.5}, "range_in_decades": 0.7}, "400 °C": {"prefactor_THz": 34.0, "log10_of_the_rate_per_second": {"r²SCAN": 10.7, "HSE06": 10.3, "DD-PBE0": 10.3, "HISS": 10.1, "HSE06, relaxed": 10.4}, "range_in_decades": 0.6}}, "notes": ["Its rates count the other saddle given too, while the barrier and the prefactor beside them are those of r²SCAN's highest alone. A height over it is from single points at both saddles, as the search left them, with spin tested only at a narrow gap. Relaxed HSE06 takes HSE06's."]}, {"hop": "the vacancy moves", "saddles_on_the_way": 2, "film's_change": {"furthest_move": "O by 1.65 Å", "move_over_0.5_Å": "5 O and 2 In", "bonds_broken": "4 In–O and 3 Ga–O", "bonds_made": "4 In–O and 2 Ga–O"}, "saddle": {"its_unstable_mode_moves_most": "O", "moving_O's_metals": "Ga at 1.79 Å (5 O), In at 2.11 Å (5 O)", "atoms_within_3.5_Å_of_the_moving_O_xyz": "O 0.00 0.00 0.00; Ga 1.26 0.95 0.85; In 1.09 -1.15 -1.39; O -0.84 -2.10 -1.44; O -0.22 1.54 2.26; O 2.73 -0.48 -0.04; In -1.07 -2.66 0.63; Ga 0.67 2.11 -1.94; O -2.88 0.08 -0.65; O 1.92 2.22 -0.49; O 1.81 0.62 -2.50; Ga -2.32 -1.02 -2.05; O 1.01 -3.10 0.51; In -1.80 2.52 1.15; Ga -1.18 0.20 3.26; O -0.58 3.41 -0.37", "imaginary_wavenumber_cm⁻¹": 111}, "end": {"metals_about_the_emptied_site": "In2Ga2"}, "end_over_the_start_eV": {"r²SCAN": 0.82, "HSE06": 0.99, "DD-PBE0": 1.0, "HISS": 1.29, "HSE06, relaxed": 0.95}, "barrier_eV": {"r²SCAN": 0.97, "HSE06": 1.17, "DD-PBE0": 1.19, "HISS": 1.55, "HSE06, relaxed": 1.16}, "barrier's_range_across_methods": {"eV": 0.58, "percent_of_their_mean": 48}, "zero-point_change_eV": -0.08, "rates": {"100 °C": {"prefactor_THz": 150.0, "log10_of_the_rate_per_second": {"r²SCAN": 1.1, "HSE06": -1.7, "DD-PBE0": -2.0, "HISS": -6.7, "HSE06, relaxed": -1.5}, "range_in_decades": 7.8}, "250 °C": {"prefactor_THz": 100.0, "log10_of_the_rate_per_second": {"r²SCAN": 4.7, "HSE06": 2.7, "DD-PBE0": 2.5, "HISS": -0.9, "HSE06, relaxed": 2.8}, "range_in_decades": 5.6}, "400 °C": {"prefactor_THz": 90.0, "log10_of_the_rate_per_second": {"r²SCAN": 6.7, "HSE06": 5.2, "DD-PBE0": 5.0, "HISS": 2.4, "HSE06, relaxed": 5.3}, "range_in_decades": 4.3}}}, {"hop": "the vacancy moves", "saddles_on_the_way": 1, "film's_change": {"furthest_move": "O by 2.16 Å", "move_over_0.5_Å": "2 O, 1 Ga and 1 In", "bonds_broken": "2 In–O and 1 Ga–O", "bonds_made": "1 In–O and 1 Ga–O"}, "saddle": {"its_unstable_mode_moves_most": "O", "moving_O's_metals": "In at 2.07 Å (5 O), In at 2.10 Å (5 O)", "atoms_within_3.5_Å_of_the_moving_O_xyz": "O 0.00 0.00 0.00; In -1.83 -0.87 -0.42; In 0.64 -1.50 1.32; Ga 0.59 2.40 -0.40; O 1.90 1.31 -1.38; O -1.42 -1.87 1.52; O -1.53 -0.25 -2.49; In 0.28 0.79 -2.82; O 2.63 -1.36 0.68; Ga 2.99 -0.14 -0.74; O -0.90 2.84 0.81; O -0.71 2.44 -1.82; Ga -1.94 1.99 2.11", "imaginary_wavenumber_cm⁻¹": 98}, "end": {"metals_about_the_emptied_site": "In3"}, "end_over_the_start_eV": {"r²SCAN": 0.72, "HSE06": 0.82, "DD-PBE0": 0.84, "HISS": 1.05, "HSE06, relaxed": 0.82}, "barrier_eV": {"r²SCAN": 1.03, "HSE06": 1.15, "DD-PBE0": 1.17, "HISS": 1.45, "HSE06, relaxed": 1.15}, "barrier's_range_across_methods": {"eV": 0.42, "percent_of_their_mean": 36}, "zero-point_change_eV": -0.06, "rates": {"100 °C": {"prefactor_THz": 18.0, "log10_of_the_rate_per_second": {"r²SCAN": -0.6, "HSE06": -2.3, "DD-PBE0": -2.6, "HISS": -6.3, "HSE06, relaxed": -2.3}, "range_in_decades": 5.7}, "250 °C": {"prefactor_THz": 14.0, "log10_of_the_rate_per_second": {"r²SCAN": 3.3, "HSE06": 2.0, "DD-PBE0": 1.8, "HISS": -0.8, "HSE06, relaxed": 2.0}, "range_in_decades": 4.1}, "400 °C": {"prefactor_THz": 12.0, "log10_of_the_rate_per_second": {"r²SCAN": 5.4, "HSE06": 4.5, "DD-PBE0": 4.3, "HISS": 2.2, "HSE06, relaxed": 4.4}, "range_in_decades": 3.2}}}, {"hop": "the vacancy moves", "saddles_on_the_way": 1, "film's_change": {"furthest_move": "O by 2.43 Å", "move_over_0.5_Å": "6 O, 1 Ga and 1 In", "bonds_broken": "3 In–O and 1 Ga–O", "bonds_made": "5 In–O and 3 Ga–O"}, "saddle": {"its_unstable_mode_moves_most": "O", "moving_O's_metals": "Ga at 1.94 Å (5 O), Ga at 2.22 Å (5 O), In at 2.58 Å (5 O), In at 2.60 Å (6 O)", "atoms_within_3.5_Å_of_the_moving_O_xyz": "O 0.00 0.00 0.00; Ga -1.71 0.87 0.25; Ga 0.60 1.13 -1.81; O -0.81 2.29 -0.78; In 1.75 1.75 0.73; In -0.54 -1.51 2.04; O -2.43 -0.52 1.44; In 0.91 -2.76 -0.41; O -1.17 -2.80 0.08; O 1.60 -0.20 -2.73; O 2.02 2.14 -1.23; O 2.80 0.29 1.58; O -1.90 2.07 1.74; O 1.30 -2.55 1.69", "imaginary_wavenumber_cm⁻¹": 142}, "end": {"metals_about_the_emptied_site": "In3Ga"}, "end_over_the_start_eV": {"r²SCAN": 0.79, "HSE06": 0.87, "DD-PBE0": 0.89, "HISS": 1.07}, "barrier_eV": {"r²SCAN": 1.14, "HSE06": 1.31, "DD-PBE0": 1.33, "HISS": 1.64, "HSE06, relaxed": 1.31}, "barrier's_range_across_methods": {"eV": 0.5, "percent_of_their_mean": 37}, "zero-point_change_eV": -0.09, "rates": {"100 °C": {"prefactor_THz": 150.0, "log10_of_the_rate_per_second": {"r²SCAN": -1.2, "HSE06": -3.5, "DD-PBE0": -3.8, "HISS": -8.0, "HSE06, relaxed": -3.5}, "range_in_decades": 6.8}, "250 °C": {"prefactor_THz": 100.0, "log10_of_the_rate_per_second": {"r²SCAN": 3.0, "HSE06": 1.4, "DD-PBE0": 1.2, "HISS": -1.8, "HSE06, relaxed": 1.4}, "range_in_decades": 4.8}, "400 °C": {"prefactor_THz": 84.0, "log10_of_the_rate_per_second": {"r²SCAN": 5.4, "HSE06": 4.2, "DD-PBE0": 4.0, "HISS": 1.7, "HSE06, relaxed": 4.1}, "range_in_decades": 3.8}}, "notes": ["At the end, relaxing in HSE06 led to another structure, with a move of 0.6 Å, so that has no value."]}]}, {"charge": "0", "start": {"vacant_O_site_in_the_perfect_film": {"its_metals_(and_how_many_O_each_has)": "Ga at 1.89 Å (5 O), Ga at 1.96 Å (6 O), In at 2.15 Å (6 O)", "Bader_charge_e": -1.32, "electron's_potential_energy_over_the_mean_at_O_eV": 0.19}, "trapped_electrons": {"of_the_highest_filled_level": "In with 4 O has 19% (and gains 0.55 e), Ga with 3 O has 19% (and gains 0.57 e)", "closest_of_those_metals": "In–Ga at 2.92 Å, against 4.26 in the perfect film"}}, "search": "14 relaxations at neighbouring places, 11 NEBs and 12 saddles", "ionising": "It can give electrons to the conduction band. In r²SCAN the lowest such way found has its top 0.00 eV over the start. That is only an upper bound, and has no rate, since the band lies well over its true edge at this k-point.", "hops": "None with a converged saddle and its electrons trapped all the way was found within about 3.5 eV, which doesn't show that there is none."}], "note_on_the_runs": "A run of rough relaxations has up to four, with the time of all and the steps of the longest.", "run_times": ["rough r²SCAN relaxations of a search, in our DFT code, 8 runs (179 atoms): 107 to 1,113 s each on 4 vCPUs (AMD EPYC, Intel Xeon).", "rough r²SCAN bands, with their saddles and descents, in our DFT code, 28 runs (179 atoms): 132 to 2,879 s each on 8 vCPUs (AMD EPYC, Intel Xeon).", "a rough r²SCAN saddle and its descents, in our DFT code, 2 runs (179 atoms): 280 to 401 s each on 4 vCPUs (AMD EPYC, AMD EPYC 9755).", "r²SCAN saddle search and single point, in our DFT code, 4 runs (179 atoms): 247 to 745 s each on 8 vCPUs (AMD EPYC, Intel Xeon).", "single points in HSE06, DD-PBE0, HISS, with the search for lower states, in our DFT code, 8 runs (179 atoms): 39 to 55 s each on one H100.", "HSE06 saddle search and single point, in our DFT code, 4 runs (179 atoms): 30 to 33 s each on one H100.", "r²SCAN relaxation and single point, in our DFT code, 5 runs (179 atoms): 189 to 597 s each on 8 vCPUs (AMD EPYC, Intel Xeon).", "HSE06 relaxation and single point, in our DFT code, 4 runs (179 atoms): 23 to 32 s each on one H100.", "the whole cell's rough r²SCAN force constants, by finite differences, in our DFT code, 6 runs (179 atoms): 181 to 276 s each on one H100.", "single points in r²SCAN, HSE06, DD-PBE0, HISS, with the search for lower states, in our DFT code, 2 runs (179 atoms): 42 to 45 s each on one H100."]}